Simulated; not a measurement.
{"series": "Clusters of 2 atoms on Si₀.₅Ge₀.₅(100)-(2×1), with one H on each dimer atom", "what_changes": "the metal", "about": "These values are gathered from the members' own records, and the series may have further members that aren't given here. A pair of members is compared in the methods that have both. The methods disagree on it if two put it in opposite orders, each by more than any stated margin, and it's otherwise too close to tell if one is within that margin. Signs are counted likewise. A percentage is null where the mean size is within the margin. Agreement between methods doesn't show that they're right.", "quantities": [{"quantity": "energy per atom over the bulk metal, in eV", "methods_and_checks": ["Slab DFT in our DFT code, on the lowest flat and heaped clusters that a search with learned potentials and DFT found. Each semilocal method relaxed those, and any hybrid's or VASP's values are single points. A positive binding is a gain. One that breaks or much stretches a bond of the slab counts as reacted, and is used only where no other was found, or where most clusters react. A cluster is heaped if an atom sits on top of others, or stands over 1.2 Å above one and clearly further from the slab, so an upright one counts. Any other is called flat, and can be tilted, puckered or even three-dimensional. Either may be a saddle. This method missed our own marks against measurements. In r²SCAN+rVV10, dimers' binding on metals had a median error of 47% (0.09 eV; always guessing the measured median gives 34%), too strong in 6 of 14, with the right sign in 10 of 11 changes over 0.1 eV. Lone atoms' binding, nearly all on metals, had a median error of 26% (0.53 eV; always guessing the measured median gives 15%), too strong in 21 of 26, with the right sign in 48 of 62 changes over 0.1 eV. Whether the flat cluster of six is the lower gave the observed wetting in 50 of 59 pairs, and wrongly said 'wets' in 9 and 'does not wet' in 0, while guessing that metals alone are wetted gets 50. No nitride, silica or passivated face was among these. The search can miss a form's lowest cluster, and the slab, its mesh or a sheet's cell can be too small. A search of twice the effort from another seed, on 25 random pairs whose surface mostly stays intact, ended over 0.1 eV lower for 8 of 129 structures and as much higher for 1 (by at most 1.2 eV, or 11% of that one's binding against free atoms). It found 6 forms that the first hadn't, and missed 3. With a denser mesh (and a metal one layer thicker) or a wider sheet, the binding per atom of 12 clusters of four against free atoms moved by at most 0.09 eV (2%). Heaped less flat moved by at most 0.11 eV (10% of its mean size), but for one case whose new search missed the lowest heap, by 2.0 eV."], "members": [{"member": "Co", "note": "The cluster that the energies use lies wholly beneath the slab's top layer, so they say nothing of how the metal binds to this surface or wets it. The surface reacts, and a lower structure may well have been missed.", "r²SCAN+rVV10": 1.53}, {"member": "Cu", "note": "Its heaped form reaches 2.0 Å deeper than the flat one, into the surface or a hollow of it, and so isn't a mound on top. A reacted structure lies 1.0 eV lower in r²SCAN+rVV10. Its own record lists doubts.", "r²SCAN+rVV10": 1.6, "PBEsol": 1.4, "rev-vdW-DF2": 1.41}, {"member": "Ir", "note": "The surface reacts, and a lower structure may well have been missed.", "r²SCAN+rVV10": 1.28, "PBEsol": 0.89, "rev-vdW-DF2": 1.02}, {"member": "Mo", "note": "The surface reacts, and a lower structure may well have been missed.", "r²SCAN+rVV10": 2.53, "PBEsol": 2.29, "rev-vdW-DF2": 2.33}, {"member": "Rh", "note": "The surface reacts, and a lower structure may well have been missed.", "r²SCAN+rVV10": 1.02, "PBEsol": 0.85, "rev-vdW-DF2": 0.99}, {"member": "Ru", "note": "The cluster that the energies use lies wholly beneath the slab's top layer, so they say nothing of how the metal binds to this surface or wets it. The surface reacts, and a lower structure may well have been missed.", "r²SCAN+rVV10": 2.12, "PBEsol": 1.88, "rev-vdW-DF2": 2.06}, {"member": "W", "note": "The surface reacts, and a lower structure may well have been missed.", "r²SCAN+rVV10": 2.84, "PBEsol": 2.57, "rev-vdW-DF2": 2.58}], "agreement": {"margin": 0.04, "all methods": {"on_each_member's_sign": {"agree": 6, "disagree": 0}, "on_each_pair's_order": {"agree": 14, "disagree": 0, "too_close_to_tell": 1}}, "PBEsol against r²SCAN+rVV10": {"on_each_member's_sign": {"agree": 6, "disagree": 0}, "on_each_pair's_order": {"agree": 14, "disagree": 0, "too_close_to_tell": 1}, "mean_difference": -0.252, "mean_absolute_difference_as_percent_of_the_mean_size": 13.3, "mean_absolute_difference_in_changes_between_members_as_percent_of_their_mean_size": 9.8}, "rev-vdW-DF2 against r²SCAN+rVV10": {"on_each_member's_sign": {"agree": 6, "disagree": 0}, "on_each_pair's_order": {"agree": 14, "disagree": 0, "too_close_to_tell": 1}, "mean_difference": -0.167, "mean_absolute_difference_as_percent_of_the_mean_size": 8.8, "mean_absolute_difference_in_changes_between_members_as_percent_of_their_mean_size": 13.2}}}]}